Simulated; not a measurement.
{"series": "Adsorption of EtOH on amorphous Al₂O₃", "what_changes": "how the surface is ended", "about": "These values are gathered from the members' own records, and the series may have further members that aren't given here. A pair of members is compared in the methods that have both. The methods disagree on it if two put it in opposite orders, each by more than any stated margin, and it's otherwise too close to tell if one is within that margin. Signs are counted likewise. A percentage is null where the mean size is within the margin. Agreement between methods doesn't show that they're right.", "quantities": [{"quantity": "adsorption energy, in eV", "methods_and_checks": ["Plane-wave PAW DFT, with one adsorbate in a periodic slab's cell. A learned potential proposed the poses, r²SCAN+rVV10 relaxed the best, and the other functionals took its lowest structure, which they relaxed again on metals and left as it was elsewhere, so another form may be lower in them. Each value is for the lowest structure found in which the adsorbate stays whole, counted from the clean slab and the free adsorbate, and is negative for binding. A member that reacted in every start, or in effect in its lowest structure, is missing. Reactions weren't searched for and no barrier was calculated, so a member with no remark on a lower product may be only metastable too. Members can also differ in their cell, as each one's coverage shows, and unlike surfaces in their slab's thickness and in how fully they're ended."], "members": [{"member": "bare amorphous Al₂O₃", "note": "0.9 per nm²; O bonded to the surface's Al at 1.91 Å; the search also met a lower product of a reaction, at -2.26 eV in r²SCAN+rVV10; its class is unchecked against measurements. ", "r²SCAN+rVV10": -1.58, "rev-vdW-DF2": -1.43, "RPBE-D3": -1.35, "HSE06-D3": -1.53, "ωB97M-V": -1.56}, {"member": "amorphous Al₂O₃ with 7.2 F per nm²", "note": "0.9 per nm²; O bonded to the surface's Al at 1.91 Å; counted from a metastable form of the clean slab; its class is unchecked against measurements", "r²SCAN+rVV10": -1.7, "rev-vdW-DF2": -1.56, "RPBE-D3": -1.49, "HSE06-D3": -1.63, "ωB97M-V": -1.7}, {"member": "amorphous Al₂O₃ with 7.2 OH per nm²", "note": "0.9 per nm²; O bonded to the surface's Al at 1.97 Å; counted from a metastable form of the clean slab; its class is unchecked against measurements", "r²SCAN+rVV10": -1.16, "rev-vdW-DF2": -1.03, "RPBE-D3": -0.97, "HSE06-D3": -1.08, "ωB97M-V": -1.18}], "agreement": {"margin": 0.05, "all methods": {"on_each_member's_sign": {"agree": 3, "disagree": 0}, "on_each_pair's_order": {"agree": 3, "disagree": 0}}, "rev-vdW-DF2 against r²SCAN+rVV10": {"on_each_member's_sign": {"agree": 3, "disagree": 0}, "on_each_pair's_order": {"agree": 3, "disagree": 0}, "mean_difference": 0.14, "mean_absolute_difference_as_percent_of_the_mean_size": 9.5, "mean_absolute_difference_in_changes_between_members_as_percent_of_their_mean_size": 3.7}, "RPBE-D3 against r²SCAN+rVV10": {"on_each_member's_sign": {"agree": 3, "disagree": 0}, "on_each_pair's_order": {"agree": 3, "disagree": 0}, "mean_difference": 0.21, "mean_absolute_difference_as_percent_of_the_mean_size": 14.2, "mean_absolute_difference_in_changes_between_members_as_percent_of_their_mean_size": 7.4}, "HSE06-D3 against r²SCAN+rVV10": {"on_each_member's_sign": {"agree": 3, "disagree": 0}, "on_each_pair's_order": {"agree": 3, "disagree": 0}, "mean_difference": 0.0667, "mean_absolute_difference_as_percent_of_the_mean_size": 4.5, "mean_absolute_difference_in_changes_between_members_as_percent_of_their_mean_size": 5.6}, "ωB97M-V against r²SCAN+rVV10": {"on_each_member's_sign": {"agree": 3, "disagree": 0}, "on_each_pair's_order": {"agree": 3, "disagree": 0}, "mean_difference": 0.0, "mean_absolute_difference_as_percent_of_the_mean_size": 0.9, "mean_absolute_difference_in_changes_between_members_as_percent_of_their_mean_size": 7.4}}}]}